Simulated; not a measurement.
{"series": "Wet etching by H₃O⁺ (hydrolysis), with 3 further water molecules: Si–H, with F or SiH₃ on the centre", "what_changes": "the number of SiH₃ groups on the centre", "about": "These values are gathered from the members' own records, and the series may have further members that aren't given here. A pair of members is compared in the methods that have both. The methods disagree on it if two put it in opposite orders, each by more than any stated margin, and it's otherwise too close to tell if one is within that margin. Signs are counted likewise. A percentage is null where the mean size is within the margin. Agreement between methods doesn't show that they're right.", "quantities": [{"quantity": "the free-energy barrier at 25 °C, in kJ/mol, as the largest rise from the separate reactants, their complex or an intermediate", "methods_and_checks": ["Each cluster is a free molecule, whose name gives the bond that breaks after a dash, or as atoms 1 and 2 of its SMILES, and one step's rate isn't a film's etch rate. The functionals' values are def2-TZVPD single points by PySCF 2.15.1, in SMD water unless another continuum is named, on B3LYP-D4's structures, which a learned potential proposed, and with B3LYP-D4's vibrations. Any CCSD(T) is Psi4 1.11's DLPNO, with MP2's correction to the basis limit and ωB97M-V's solvation. The separate reactants are the cluster alone, and the etchant with its waters, each at 1 mol/L but for water, which is pure. Every method's barrier is along the path whose top is the lowest found by ωB97M-V, though it may start from a minimum beside that path, and every method's highest free energy is on that same path, which needn't be the lowest by the other methods. These calculations missed their check against measurements. ωB97M-V's barriers are 13 kJ/mol (17%) off on average for molecules in water, and order 49 of 53 clearly different pairs rightly, but its differences are about as far off as the measured ones are large. Against films' etch rates it's 27 kJ/mol (30%) off for Si, Ge and their compounds, and 44 (54%) too low for metals' oxides. It orders only 24 of 35 clear pairs of films rightly, and wrongly makes nitride faster than silica in dilute HF, and Ge slower than Si in H₂O₂.", "H₃O⁺ has to stay beside the bond, and one of its own few waters attacks, so its barrier is probably higher than in a bath. ", "Water's own path also runs in such a bath, so a barrier above water's doesn't mean that this etchant slows the step."], "members": [{"member": "SiF₃–H", "note": "Associative.", "PBE0-D3(BJ)": 106.1, "r²SCAN-D4": 88.3, "LC-ωPBE-D3(BJ)": 105.9, "CCSD(T)": 117.0, "ωB97M-V in C-PCM": 117.1}, {"member": "Si(SiH₃)F₂–H", "note": "Associative.", "PBE0-D3(BJ)": 90.8, "r²SCAN-D4": 77.8, "LC-ωPBE-D3(BJ)": 101.5, "CCSD(T)": 113.7, "ωB97M-V in C-PCM": 115.7}, {"member": "Si(SiH₃)₂F–H", "note": "Associative.", "PBE0-D3(BJ)": 99.2, "r²SCAN-D4": 87.7, "LC-ωPBE-D3(BJ)": 109.7, "CCSD(T)": 120.0, "ωB97M-V in C-PCM": 117.4}, {"member": "Si(SiH₃)₃–H", "note": "Direct.", "PBE0-D3(BJ)": 130.6, "r²SCAN-D4": 125.3, "LC-ωPBE-D3(BJ)": 136.7, "CCSD(T)": 150.5, "ωB97M-V in C-PCM": 141.1}]}, {"quantity": "the path's highest free energy above the separate reactants at 25 °C, in kJ/mol", "methods_and_checks": ["Each cluster is a free molecule, whose name gives the bond that breaks after a dash, or as atoms 1 and 2 of its SMILES, and one step's rate isn't a film's etch rate. The functionals' values are def2-TZVPD single points by PySCF 2.15.1, in SMD water unless another continuum is named, on B3LYP-D4's structures, which a learned potential proposed, and with B3LYP-D4's vibrations. Any CCSD(T) is Psi4 1.11's DLPNO, with MP2's correction to the basis limit and ωB97M-V's solvation. The separate reactants are the cluster alone, and the etchant with its waters, each at 1 mol/L but for water, which is pure. Every method's barrier is along the path whose top is the lowest found by ωB97M-V, though it may start from a minimum beside that path, and every method's highest free energy is on that same path, which needn't be the lowest by the other methods. These calculations missed their check against measurements. ωB97M-V's barriers are 13 kJ/mol (17%) off on average for molecules in water, and order 49 of 53 clearly different pairs rightly, but its differences are about as far off as the measured ones are large. Against films' etch rates it's 27 kJ/mol (30%) off for Si, Ge and their compounds, and 44 (54%) too low for metals' oxides. It orders only 24 of 35 clear pairs of films rightly, and wrongly makes nitride faster than silica in dilute HF, and Ge slower than Si in H₂O₂.", "H₃O⁺ has to stay beside the bond, and one of its own few waters attacks, so its barrier is probably higher than in a bath. ", "Water's own path also runs in such a bath, so a barrier above water's doesn't mean that this etchant slows the step."], "members": [{"member": "SiF₃–H", "PBE0-D3(BJ)": 106.1, "r²SCAN-D4": 88.3, "LC-ωPBE-D3(BJ)": 105.9, "CCSD(T)": 117.0, "ωB97M-V in C-PCM": 117.1}, {"member": "Si(SiH₃)F₂–H", "PBE0-D3(BJ)": 90.8, "r²SCAN-D4": 77.8, "LC-ωPBE-D3(BJ)": 101.5, "CCSD(T)": 113.7, "ωB97M-V in C-PCM": 115.7}, {"member": "Si(SiH₃)₂F–H", "PBE0-D3(BJ)": 99.2, "r²SCAN-D4": 87.7, "LC-ωPBE-D3(BJ)": 109.7, "CCSD(T)": 120.0, "ωB97M-V in C-PCM": 117.4}, {"member": "Si(SiH₃)₃–H", "PBE0-D3(BJ)": 130.6, "r²SCAN-D4": 125.3, "LC-ωPBE-D3(BJ)": 136.7, "CCSD(T)": 150.5, "ωB97M-V in C-PCM": 141.1}]}]}